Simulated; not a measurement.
{"reaction": "Al(CH3)2Cl + SiH2 → Al(SiH2Cl)(CH3)2", "what": "Insertion in the gas: SiH2 inserts into the Al–Cl bond.", "about": "One reaction of two uncharged molecules in the gas. The first is a precursor for atomic layer or chemical vapour deposition, a fragment of one or the product of its earlier exchanges, and the other a co-reactant, etchant, by-product or radical that it may meet. Such reactions run where doses overlap, and are only analogues of those on a surface. The reaction was listed by rule, so the same pair may react faster in another way, and its molecules may never have been made. Each is taken as a monomer, though some, such as BH3 and many of Al's, dimerise. Formulas show which atoms are joined, and no multiple bonds.", "method": {"program": "PySCF 2.15.1, in Gaussian basis sets with density fitting. Elements beyond Kr have scalar-relativistic core potentials, and lighter ones no relativity.", "search": "The learned potential OrbMol-v2 searched each molecule's shapes, conformers and spins. It sought the path from random guesses with the bonds half made, and by drawing the free molecules together, and followed each saddle down on both sides. Isomers of one complex are taken to interconvert freely.", "structures": "The lowest few forms of each molecule and the lowest path's saddles were relaxed in ωB97X-D3(BJ), in def2-TZVP with def2-SVP on C and H. So were that path's intermediates, and the reactants' complex and the deepest one where the potential binds them by over 34 kJ/mol, in one whole spin. That functional also gave the harmonic vibrations (by finite differences), the dipoles, the Mayer bond orders and the Hirshfeld charges, whose free atoms are spherical, spin-restricted Hartree–Fock ones.", "energies": "Single points on those structures in def2-TZVPD, with no counterpoise correction. ωB97M-V is the main method, and each molecule has the spin that is lowest in it. Open shells are unrestricted, and so is a singlet saddle, pair's complex or molecule with a partly filled d shell, where ωB97X-D3(BJ) finds that lower. Those states were tested for stability only in that functional, from which the others start. The d⁰ molecules of Cr, Ru and Os were tested too, unless a doubt says otherwise, but are taken as open shells only where all four functionals prefer that by 8 kJ/mol or more, since exact exchange favours it. Other singlet molecules are restricted and untested. r²SCAN has no exact exchange, and usually puts barriers too low. Spin–orbit coupling is left out, but for the levels of free O, OH and halogen atoms, which are from separate first-order PBE0 runs in our DFT code.", "CCSD(T)": "On restricted Hartree–Fock orbitals with a frozen core, in def2-TZVPP, plus MP2's change on going to def2-QZVPP. It isn't extrapolated to a complete basis. Transition metals' outer s and p shells, and the d shells of Ga to Br and In to I, are correlated in these valence bases with no counterpoise correction, which overbinds their saddles and complexes (by up to 26 kJ/mol, or 39%, in a few tests in MP2).", "thermal_terms": "Ideal gases at 1 bar, of rigid rotors with unscaled harmonic vibrations, each in one conformer. The entropy of modes under about 100 cm⁻¹ is damped by Grimme's formula. All the methods share these terms.", "rates": "Transition-state theory from the free reactants over each saddle, with Eckart's tunnelling. That is in series with their meeting, as hard spheres 5 Å across, and with the products' parting, by detailed balance with such a meeting (or for a single product, with its falling apart at kT/h). They're forward rates, in the limit of high pressure, with any complex in a steady state. An error of 10 kJ/mol changes one eightfold at 300 °C. The shared entropies' error can be tenfold too, and isn't in the spread."}, "known_errors": ["Against measurements on small molecules, ωB97M-V missed three of our five marks. Its reaction enthalpies are off by 7 kJ/mol on average (8%) in 27 cases with no transition metal, which passed, and by 20 (24%) in 14 with one, which missed. Its 16 rates of abstraction are off threefold on average, which passed. Its 12 other rates are off twentyfold, and their changes between like cases by 106%, which missed. The worst are its only two of transition metals: Ti(NMe2)4 with NH3 is ten million times too slow, for no known reason, and Fe(CO)4 with H2, which changes spin, 20,000 times too fast. Its 20 activation energies are off by 7 kJ/mol (42%), which missed. In that order CCSD(T), which lacks that Ti case, is off by 6%, 16%, elevenfold, eightfold and 21%. Four more cases have no calculated rate. Nearly all the rates are of silanes and germanes, and none is of Mo, W, Ru, Rh or Ir, nor of an exchange between centres, a silylation, an addition to an oxo or a transfer of O.", "In 47 random cases with a rate, most of them small, a separate search from other random starts gave one over ten times higher in 1 (2%), by 300,000 times, and over ten times lower in 2.", "DFT refines only the potential's lowest saddle for a stage, unless that fails. "], "molecules": {"Al(CH3)2Cl": {"spin": "singlet", "reacting_bonds": ["Al–Cl 2.11 Å, order 1.14"], "charges_e": ["Al +0.58"], "dipole_D": 2.18, "symmetry_number": 2}, "SiH2": {"spin": "singlet", "dipole_D": 0.27, "symmetry_number": 2}, "Al(SiH2Cl)(CH3)2": {"spin": "singlet", "reacting_bonds": ["Al–Si 2.45 Å, order 0.86", "Si–Cl 2.08 Å, order 1.06"], "charges_e": ["Al +0.51", "Si +0.15"], "dipole_D": 2.67, "symmetry_number": 1}}, "the_parted_bond_in_the_product": "Al–Cl 3.69 Å, order 0.03", "reaction_enthalpy_at_298_K_kJ_mol": {"ωB97M-V": -134.2, "PW6B95-D3(BJ)": -150.6, "PBE0-D3(BJ)": -165.2, "r²SCAN-D4": -163.8, "CCSD(T)": -139.0, "range": "31.0 kJ/mol, 21% of their mean size", "signs": "agree"}, "of_which_zero_point_kJ_mol": 14.6, "reaction_entropy_at_298_K_J_mol_K": -144.7, "ωB97M-V_reaction_free_energy_at_1_bar_kJ_mol": {"100 °C": -79.6, "200 °C": -64.3, "300 °C": -49.0, "400 °C": -33.8}, "paths": [{"whole_spin": "singlet", "tries": 64, "path": "The lowest found. A lower one may exist.", "stages": [{"no_barrier": "On the potential the free reactants can fall together into an intermediate with both the old and the new bonds with no barrier. ωB97X-D3(BJ) single points at 24 places on that approach, from +1 to -181 kJ/mol over those molecules in their lowest spins, show none over 4 kJ/mol, though one between two of them wouldn't show, and that functional and basis tend to bind more than ωB97M-V does."}, {"saddle_between": "an intermediate with both the old and the new bonds and the product, by descents in DFT", "imaginary_mode_cm-1": "45i", "enthalpy_over_the_free_reactants_at_298_K_kJ_mol": {"ωB97M-V": -134.6, "PW6B95-D3(BJ)": -150.6, "PBE0-D3(BJ)": -164.5, "r²SCAN-D4": -164.2, "CCSD(T)": -137.3, "range": "29.9 kJ/mol, 20% of their mean size", "signs": "agree"}, "of_which_zero_point_kJ_mol": 14.6, "entropy_at_298_K_J_mol_K": -164.1, "parting": ["Al–Cl 3.12 Å, order 0.13"], "forming": ["Al–Si 2.42 Å, order 0.83", "Si–Cl 2.12 Å, order 0.98"], "charge_on_the_first_reactants_atoms_e": -0.01, "structure_Å": "Al 0.00 0.00 0.00; C -1.72 -0.91 0.14; H -2.05 -1.00 1.19; H -2.51 -0.41 -0.43; H -1.63 -1.94 -0.26; C 0.50 1.20 -1.45; H 1.25 1.94 -1.14; H -0.37 1.73 -1.88; H 0.96 0.62 -2.28; Cl 0.50 1.51 2.68; Si 1.51 -0.17 1.88; H 2.94 0.20 1.80; H 1.39 -1.24 2.91"}], "lowest_complexes_found": [{"what": "an intermediate with both the old and the new bonds", "enthalpy_over_the_free_reactants_at_298_K_kJ_mol": {"ωB97M-V": -136.2, "PW6B95-D3(BJ)": -153.7, "PBE0-D3(BJ)": -163.6, "r²SCAN-D4": -164.9, "range": "28.7 kJ/mol, 19% of their mean size", "signs": "agree"}, "entropy_at_298_K_J_mol_K": -157.7, "parting": ["Al–Cl 2.51 Å, order 0.40"], "forming": ["Al–Si 2.40 Å, order 0.77", "Si–Cl 2.20 Å, order 0.82"], "charge_on_the_first_reactants_atoms_e": -0.02}, {"what": "the reactants' complex", "enthalpy_over_the_free_reactants_at_298_K_kJ_mol": {"ωB97M-V": -121.8, "PW6B95-D3(BJ)": -138.0, "PBE0-D3(BJ)": -143.8, "r²SCAN-D4": -146.6, "range": "24.8 kJ/mol, 18% of their mean size", "signs": "agree"}, "entropy_at_298_K_J_mol_K": -167.2, "parting": ["Al–Cl 2.11 Å, order 1.17"], "forming": ["Al–Si 2.51 Å, order 0.47", "Si–Cl 3.92 Å, order 0.00"], "other_bonds_between_the_two": ["Al–H 1.76 Å, order 0.40", "C–Si 2.05 Å, order 0.75"], "charge_on_the_first_reactants_atoms_e": 0.07}]}], "rates": {"°C": [100, 200, 300, 400], "log10_rate_constant_cm3_per_molecule_and_s": {"ωB97M-V": [-9.3, -9.3, -9.2, -9.2], "PW6B95-D3(BJ)": [-9.3, -9.3, -9.2, -9.2], "PBE0-D3(BJ)": [-9.3, -9.3, -9.2, -9.2], "r²SCAN-D4": [-9.3, -9.3, -9.2, -9.2], "CCSD(T)": [-9.3, -9.3, -9.2, -9.2], "range": [0.0, 0.0, 0.0, 0.0]}, "ωB97M-V_log10_chance_per_collision": [0.0, 0.0, 0.0, 0.0], "ωB97M-V_limited_at_300_°C_by": "the reactants' meeting, so this is only a ceiling, and the need to line up can make the real rate far lower", "ωB97M-V_tunnelling_factor_at_the_highest_saddle": [1.0, 1.0, 1.0, 1.0]}, "doubts": ["A single product has to lose its energy in collisions, so at a reactor's low pressure the rate can be far lower, or the product may fall apart in another way.", "Some of these results are doubtful; see the notes after them."], "notes_on_the_results": {"doubts": ["Its highest saddle lies below the free reactants in electronic energy, where transition-state theory overstates the rate."]}, "run_times": ["search over shapes, conformers and spins, with the learned potential OrbMol-v2, 3 runs (3 to 13 atoms): 13 to 39 s each on 4 vCPUs (AMD EPYC, Intel Xeon).", "ωB97X-D3(BJ) relaxations and vibrations, and single points in four functionals, in PySCF, 2 runs (3 to 10 atoms): 13 to 141 s each on 4 vCPUs (AMD EPYC).", "ωB97X-D3(BJ) relaxations and vibrations, and single points in four functionals, in PySCF (13 atoms): 474 s on 8 vCPUs (AMD EPYC).", "search for a reaction's path, with the learned potential OrbMol-v2 (13 atoms): 133 s on 16 vCPUs (Intel Xeon).", "ωB97X-D3(BJ) single points along a path, in PySCF (13 atoms): 123 s on 8 vCPUs (AMD EPYC).", "ωB97X-D3(BJ) saddle search and vibrations, and single points in four functionals, in PySCF (13 atoms): 581 s on 8 vCPUs (AMD EPYC).", "ωB97X-D3(BJ) relaxation of a complex, its vibrations, and single points in four functionals, in PySCF, 2 runs (13 atoms): 270 to 307 s each on 8 vCPUs (AMD EPYC).", "CCSD(T) in a triple-zeta basis, and MP2 in that and a quadruple-zeta one, in PySCF, 3 runs (10 to 13 atoms): 167 to 802 s each on 8 vCPUs (AMD EPYC, Intel Xeon).", "CCSD(T) in a triple-zeta basis, and MP2 in that and a quadruple-zeta one, in PySCF (3 atoms): 7 s on 4 vCPUs (AMD EPYC)."]}